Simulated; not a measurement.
{"reaction": "RhCl(CO)2 + SiH2Cl2 → Rh(SiHCl2)(CO)2 + HCl", "what": "Silylation in the gas: the SiHCl2 of SiH2Cl2 takes the place of Cl on Rh, and that leaves with its H.", "about": "One reaction of two uncharged molecules in the gas. The first is a precursor for atomic layer or chemical vapour deposition, a fragment of one or the product of its earlier exchanges, and the other a co-reactant, etchant, by-product or radical that it may meet. Such reactions run where doses overlap, and are only analogues of those on a surface. The reaction was listed by rule, so the same pair may react faster in another way, and its molecules may never have been made. Each is taken as a monomer, though some, such as BH3 and many of Al's, dimerise. Formulas show which atoms are joined, and no multiple bonds.", "method": {"program": "PySCF 2.15.1, in Gaussian basis sets with density fitting. Elements beyond Kr have scalar-relativistic core potentials, and lighter ones no relativity.", "search": "The learned potential OrbMol-v2 searched each molecule's shapes, conformers and spins. It sought the path from random guesses with the bonds half made, and by drawing the free molecules together, and followed each saddle down on both sides. Isomers of one complex are taken to interconvert freely.", "structures": "The lowest few forms of each molecule and the lowest path's saddles were relaxed in ωB97X-D3(BJ), in def2-TZVP with def2-SVP on C and H. So were that path's intermediates, and the reactants' complex and the deepest one where the potential binds them by over 34 kJ/mol, in one whole spin. That functional also gave the harmonic vibrations (by finite differences), the dipoles, the Mayer bond orders and the Hirshfeld charges, whose free atoms are spherical, spin-restricted Hartree–Fock ones.", "energies": "Single points on those structures in def2-TZVPD, with no counterpoise correction. ωB97M-V is the main method, and each molecule has the spin that is lowest in it. Open shells are unrestricted, and so is a singlet saddle, pair's complex or molecule with a partly filled d shell, where ωB97X-D3(BJ) finds that lower. Those states were tested for stability only in that functional, from which the others start. The d⁰ molecules of Cr, Ru and Os were tested too, unless a doubt says otherwise, but are taken as open shells only where all four functionals prefer that by 8 kJ/mol or more, since exact exchange favours it. Other singlet molecules are restricted and untested. r²SCAN has no exact exchange, and usually puts barriers too low. Spin–orbit coupling is left out, but for the levels of free O, OH and halogen atoms, which are from separate first-order PBE0 runs in our DFT code.", "CCSD(T)": "On restricted Hartree–Fock orbitals with a frozen core, in def2-TZVPP, plus MP2's change on going to def2-QZVPP. It isn't extrapolated to a complete basis. Transition metals' outer s and p shells, and the d shells of Ga to Br and In to I, are correlated in these valence bases with no counterpoise correction, which overbinds their saddles and complexes (by up to 26 kJ/mol, or 39%, in a few tests in MP2).", "thermal_terms": "Ideal gases at 1 bar, of rigid rotors with unscaled harmonic vibrations, each in one conformer. The entropy of modes under about 100 cm⁻¹ is damped by Grimme's formula. All the methods share these terms.", "rates": "Transition-state theory from the free reactants over each saddle, with Eckart's tunnelling. That is in series with their meeting, as hard spheres 5 Å across, and with the products' parting, by detailed balance with such a meeting (or for a single product, with its falling apart at kT/h). They're forward rates, in the limit of high pressure, with any complex in a steady state. An error of 10 kJ/mol changes one eightfold at 300 °C. The shared entropies' error can be tenfold too, and isn't in the spread."}, "known_errors": ["Against measurements on small molecules, ωB97M-V missed three of our five marks. Its reaction enthalpies are off by 7 kJ/mol on average (8%) in 27 cases with no transition metal, which passed, and by 20 (24%) in 14 with one, which missed. Its 16 rates of abstraction are off threefold on average, which passed. Its 12 other rates are off twentyfold, and their changes between like cases by 106%, which missed. The worst are its only two of transition metals: Ti(NMe2)4 with NH3 is ten million times too slow, for no known reason, and Fe(CO)4 with H2, which changes spin, 20,000 times too fast. Its 20 activation energies are off by 7 kJ/mol (42%), which missed. In that order CCSD(T), which lacks that Ti case, is off by 6%, 16%, elevenfold, eightfold and 21%. Four more cases have no calculated rate. Nearly all the rates are of silanes and germanes, and none is of Mo, W, Ru, Rh or Ir, nor of an exchange between centres, a silylation, an addition to an oxo or a transfer of O.", "In 47 random cases with a rate, most of them small, a separate search from other random starts gave one over ten times higher in 1 (2%), by 300,000 times, and over ten times lower in 2.", "DFT refines only the potential's lowest saddle for a stage, unless that fails. "], "molecules": {"RhCl(CO)2": {"spin": "singlet", "reacting_bonds": ["Rh–Cl 2.24 Å, order 0.84"], "charges_e": ["Rh +0.27"], "dipole_D": 3.4, "symmetry_number": 1}, "SiH2Cl2": {"spin": "singlet", "reacting_bonds": ["H–Si 1.47 Å, order 0.94"], "dipole_D": 1.23, "symmetry_number": 2}, "Rh(SiHCl2)(CO)2": {"spin": "singlet", "reacting_bonds": ["Rh–Si 2.26 Å, order 0.86"], "charges_e": ["Rh +0.06"], "dipole_D": 1.0, "symmetry_number": 1}, "HCl": {"spin": "singlet", "reacting_bonds": ["H–Cl 1.28 Å, order 0.99"], "dipole_D": 1.26, "symmetry_number": 1}}, "reaction_enthalpy_at_298_K_kJ_mol": {"ωB97M-V": 6.5, "PW6B95-D3(BJ)": 6.8, "PBE0-D3(BJ)": 7.8, "r²SCAN-D4": 15.6, "CCSD(T)": 6.7, "range": "9.1 kJ/mol, 105% of their mean size", "signs": "agree"}, "of_which_zero_point_kJ_mol": -6.5, "reaction_entropy_at_298_K_J_mol_K": -20.9, "ωB97M-V_reaction_free_energy_at_1_bar_kJ_mol": {"100 °C": 14.8, "200 °C": 17.5, "300 °C": 20.0, "400 °C": 22.5}, "paths": [{"whole_spin": "singlet", "tries": 192, "path": "The lowest found. A lower one may exist.", "stages": [{"saddle_between": "the reactants' complex and an intermediate that of the reacting bonds has only the old Rh–Cl and the new Rh–Si, by descents in DFT", "imaginary_mode_cm-1": "43i", "enthalpy_over_the_free_reactants_at_298_K_kJ_mol": {"ωB97M-V": -42.5, "PW6B95-D3(BJ)": -39.8, "PBE0-D3(BJ)": -44.0, "r²SCAN-D4": -41.5, "CCSD(T)": -47.6, "range": "7.8 kJ/mol, 18% of their mean size", "signs": "agree"}, "of_which_zero_point_kJ_mol": 4.8, "entropy_at_298_K_J_mol_K": -178.8, "parting": ["Rh–Cl 2.30 Å, order 0.78", "H–Si 1.53 Å, order 0.65"], "forming": ["Rh–Si 2.78 Å, order 0.28", "H–Cl 2.55 Å, order 0.02"], "other_bonds_between_the_two": ["Rh–H 1.75 Å, order 0.29"], "charge_on_the_first_reactants_atoms_e": -0.09, "structure_Å": "Rh 0.00 0.00 0.00; C -0.47 1.80 0.26; O -0.79 2.88 0.39; C -1.68 -0.36 -0.77; O -2.68 -0.63 -1.23; Cl 0.45 -2.22 -0.37; Cl 1.50 1.48 3.01; Si 2.27 1.08 1.18; H 2.30 2.29 0.34; H 1.64 -0.17 0.59; Cl 4.15 0.35 1.36"}, {"saddle_between": "an intermediate that of the reacting bonds has only the old Rh–Cl and the new Rh–Si and the products' complex, by descents in DFT", "imaginary_mode_cm-1": "464i", "enthalpy_over_the_free_reactants_at_298_K_kJ_mol": {"ωB97M-V": -1.1, "PW6B95-D3(BJ)": 1.9, "PBE0-D3(BJ)": -8.2, "r²SCAN-D4": -11.3, "CCSD(T)": -3.0, "range": "13.2 kJ/mol, of values near zero", "signs": "too near zero to tell"}, "of_which_zero_point_kJ_mol": -7.1, "entropy_at_298_K_J_mol_K": -164.3, "parting": ["Rh–Cl 2.41 Å, order 0.54", "H–Si 2.72 Å, order 0.00"], "forming": ["Rh–Si 2.32 Å, order 0.85", "H–Cl 1.52 Å, order 0.54"], "other_bonds_between_the_two": ["Rh–H 1.68 Å, order 0.44"], "charge_on_the_first_reactants_atoms_e": 0.1, "structure_Å": "Rh 0.00 0.00 0.00; C 1.07 1.67 -0.50; O 1.70 2.57 -0.78; C 1.16 -0.68 1.29; O 1.91 -1.09 2.03; Cl -1.13 -0.01 -2.13; Cl -0.86 -3.12 2.02; Si -1.39 -1.77 0.56; H 0.05 -0.75 -1.50; H -1.90 -2.60 -0.55; Cl -2.99 -0.68 1.30"}], "lowest_complexes_found": [{"what": "an intermediate that of the reacting bonds has only the old Rh–Cl and the new Rh–Si", "enthalpy_over_the_free_reactants_at_298_K_kJ_mol": {"ωB97M-V": -96.1, "PW6B95-D3(BJ)": -83.3, "PBE0-D3(BJ)": -89.7, "r²SCAN-D4": -90.6, "range": "12.8 kJ/mol, 14% of their mean size", "signs": "agree"}, "entropy_at_298_K_J_mol_K": -167.4, "parting": ["Rh–Cl 2.32 Å, order 0.92", "H–Si 2.03 Å, order 0.20"], "forming": ["Rh–Si 2.27 Å, order 0.99", "H–Cl 3.83 Å, order 0.04"], "other_bonds_between_the_two": ["Rh–H 1.57 Å, order 0.75"], "charge_on_the_first_reactants_atoms_e": 0.11}, {"what": "the reactants' complex", "enthalpy_over_the_free_reactants_at_298_K_kJ_mol": {"ωB97M-V": -81.4, "PW6B95-D3(BJ)": -74.4, "PBE0-D3(BJ)": -78.0, "r²SCAN-D4": -77.6, "range": "7.0 kJ/mol, 9% of their mean size", "signs": "agree"}, "entropy_at_298_K_J_mol_K": -168.2, "parting": ["Rh–Cl 2.30 Å, order 0.79", "H–Si 1.86 Å, order 0.32"], "forming": ["Rh–Si 2.31 Å, order 0.81", "H–Cl 2.76 Å, order 0.00"], "other_bonds_between_the_two": ["Rh–H 1.61 Å, order 0.62", "Cl–Si 2.92 Å, order 0.13"], "charge_on_the_first_reactants_atoms_e": 0.09}]}], "rates": {"°C": [100, 200, 300, 400], "log10_rate_constant_cm3_per_molecule_and_s": {"ωB97M-V": [-15.0, -14.9, -14.8, -14.7], "PW6B95-D3(BJ)": [-15.4, -15.2, -15.1, -15.0], "PBE0-D3(BJ)": [-14.0, -14.1, -14.2, -14.2], "r²SCAN-D4": [-13.6, -13.8, -13.9, -13.9], "CCSD(T)": [-14.7, -14.7, -14.6, -14.6], "range": [1.8, 1.4, 1.2, 1.1]}, "ωB97M-V_log10_chance_per_collision": [-5.4, -5.4, -5.3, -5.3], "ωB97M-V_limited_at_300_°C_by": "a saddle", "ωB97M-V_tunnelling_factor_at_the_highest_saddle": [1.0, 1.0, 1.0, 1.0]}, "doubts": ["Some of these results are doubtful; see the notes after them."], "notes_on_the_results": {"doubts": ["DFT didn't confirm the potential's lowest saddle for a stage of the singlet path, so the one given is from its next, which was up to 39 kJ/mol higher.", "In the product an atom bridges the metal and a Si (Si–Cl 2.16 Å, order 0.89), which its formula doesn't show."]}, "run_times": ["search over shapes, conformers and spins, with the learned potential OrbMol-v2, 4 runs (2 to 9 atoms): 10 to 40 s each on 4 vCPUs (AMD EPYC, Intel Xeon).", "ωB97X-D3(BJ) relaxations and vibrations, and single points in four functionals, in PySCF (6 atoms): 1,873 s on 16 vCPUs (AMD EPYC).", "ωB97X-D3(BJ) relaxations and vibrations, and single points in four functionals, in PySCF, 2 runs (2 to 5 atoms): 8 to 66 s each on 4 vCPUs (AMD EPYC).", "ωB97X-D3(BJ) relaxations and vibrations, and single points in four functionals, in PySCF (9 atoms): 1,377 s on 8 vCPUs (Intel Xeon).", "search for a reaction's path, with the learned potential OrbMol-v2, 2 runs (11 atoms): 213 to 620 s each on 16 vCPUs (AMD EPYC).", "ωB97X-D3(BJ) saddle search and vibrations, and single points in four functionals, in PySCF, 2 runs (11 atoms): 2,901 to 5,705 s each on 8 vCPUs (AMD EPYC).", "ωB97X-D3(BJ) relaxation of a complex, its vibrations, and single points in four functionals, in PySCF, 2 runs (11 atoms): 1,291 to 2,084 s each on 8 vCPUs (AMD EPYC).", "CCSD(T) in a triple-zeta basis, and MP2 in that and a quadruple-zeta one, in PySCF, 2 runs (11 atoms): 2,679 to 3,249 s each on 32 vCPUs (AMD EPYC, Intel Xeon).", "CCSD(T) in a triple-zeta basis, and MP2 in that and a quadruple-zeta one, in PySCF (6 atoms): 564 s on 8 vCPUs (AMD EPYC).", "CCSD(T) in a triple-zeta basis, and MP2 in that and a quadruple-zeta one, in PySCF, 2 runs (2 to 5 atoms): 4 to 63 s each on 4 vCPUs (AMD EPYC).", "CCSD(T) in a triple-zeta basis, and MP2 in that and a quadruple-zeta one, in PySCF (9 atoms): 1,218 s on 16 vCPUs (Intel Xeon)."]}